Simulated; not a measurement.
{"formula": "SrLaZn4", "space_group": "P6/mmm", "property": "Bader charges", "method": {"name": "r²SCAN, with Bader's analysis of the density", "program": "our DFT code", "known_error": "In our tests on over 100 crystals, our DFT code's and VASP's mean charges of an element differed by 0.01 e in the median, and by about 0.3 e at most, in perchlorates, where our DFT code's match a calculation with all the electrons."}, "notes": ["A Bader charge is not an oxidation state: in a salt it's usually smaller, and in an alloy it also counts how the atoms share the space.", "Our own script averages the atoms' charges, and gives any maximum of the density on a bond between two like atoms of a non-metal or metalloid to those atoms.", "Electrons between the atoms, as in an electride, count as an atom's unless the density has a maximum there."], "caution": "The crystal's structure or ground state is in some doubt; see the notes after the results.", "values": {"mean_charges_e": {"Sr": 1.36, "La": 1.3, "Zn": -0.67}, "mean_basin_volumes_Å3": {"Sr": 21.7, "La": 23.0, "Zn": 24.8}}, "structure": {"cell": {"a": 4.633, "c": 7.726}, "sites": [["Sr", "1a", 0, 0, 0], ["La", "1b", 0, 0, 0.5], ["Zn", "4h", "1/3", "2/3", 0.2831]], "relaxed_in": "r²SCAN", "starting_structure": "a guess, made by putting other elements into another crystal's structure, and relaxing or resizing it with learned potentials"}, "ground_state": {"method": "r²SCAN", "program": "our DFT code", "energy_above_hull_meV_per_atom": 0, "magnetic_order": "none"}, "notes_on_the_results": {"notes": ["The remaining notes are on the crystal's structure and ground state.", "Learned potentials relaxed some other structures of this formula and put them higher, and DFT didn't calculate them, so one may still be lower."]}, "run_times": {"this_property": ["Our DFT code, r²SCAN single point with Bader charges (6 atoms, 847 k-points): 15 s on 4 vCPUs (AMD EPYC)."]}}